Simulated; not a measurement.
{"material": "Fd-3m MgRh₂O₄(110) on P4₂/mnm PbO₂(100)", "family": "junctions of semiconductors and insulators", "design": {"substrate": "PbO2", "film": "MgRh2O4", "fit": 1}, "method": "Our DFT code. r²SCAN+rVV10 with PAW at 480 eV and a dipole correction, on two stoichiometric slabs that meet at one interface, in vacuum. A metal's slab is about 12 Å thick, and another's about 18 to 22 Å, or less in the densest crystals. The learned potential PET-MAD, with D3, thins the strained film, relaxes each slab's far face, and searches the placings of a few stored endings. It moves a magnetic metal, and some other magnets, only as a whole, and those thin as a usual metal does. For up to three pairs of endings, DFT then relaxes up to 6 Å on each side of the interface, with the rest of the film rigid, and the same atoms of each slab alone. The values are those of the pair with the highest work of separation less the cost of its two cuts, which is the potential's less what the bare slabs gain in DFT. Band edges are the unstrained bulk crystals' in HSE06, plus spin–orbit shifts from r²SCAN in VASP where an element is as heavy as Cu (in a magnet, only with Se, Br, Te or I). They are lined up by the atoms' potentials in each slab's middle, and followed to the interface along any field there. Where a metal's carriers enter r²SCAN's own bands, they are read just behind the relaxed atoms. The crystals were relaxed once beforehand in VASP's r²SCAN+rVV10, and PET-MAD ranked their faces.", "check_against_measurements": {"summary": "The valence offsets were compared with published measurements on 103 pairs, whatever face was measured, and the conduction offsets on 40, many of them derived from measured gaps. They were 0.91 and 0.93 eV off (root mean square). Half of the valence offsets were within 0.38 eV, but 19 missed by over 1 eV, and the worst by 3.9 eV. Sorted afterwards, those with a face that is said to be made neutral by a partly filled plane, or with a warning of a field, did no better than predicting no change, and those with a gap of over 6 eV were about 1.2 eV off. The work and the dipole are unchecked. About a fifth of the library was added after this comparison: most of its magnets, ordered alloys and semimetals, every crystal of over 24 atoms, and those with Pr, Nd or a noble gas.", "properties": {"valence offset": {"bar": "missed, with a mean error in a change of 0.92 eV, against a bar of 0.35 and 1.76 for predicting no change", "least_change_taken_as_resolved": "0.95 eV"}, "conduction offset": {"bar": "missed, with a mean error in a change of 0.70 eV, against a bar of 0.35 and 1.42 for predicting no change", "least_change_taken_as_resolved": "0.95 eV"}}}, "known_limit": "Our DFT code often warns that a k-mesh, which is shifted off Γ, lacks the crystal's symmetry. For 107 bulk crystals with that warning, the HSE06 gaps were within 0.1 eV of VASP's. Its effect on the slabs is untested.", "no_result": "PbO₂ has no gap in HSE06 with spin–orbit coupling.", "run_times": ["r²SCAN+rVV10 potentials and edges of a bulk crystal in our DFT code, 2 runs (6 to 14 atoms): 6 to 19 s each on 16 vCPUs (AMD EPYC, Intel Xeon).", "HSE06 band edges of a bulk crystal in our DFT code, 2 runs (6 to 14 atoms): 9 to 12 s each on 16 vCPUs (AMD EPYC).", "structure search with the learned potential PET-MAD and D3 (193 atoms): 791 s on 16 vCPUs (AMD EPYC)."]}